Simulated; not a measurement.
{"material": "amorphous Si₉₄Y₆ oxynitride with 9% N", "family": "silicate, aluminate and oxynitride glasses", "design": {"Al": 0, "Mg": 0, "Sr": 0, "La": 0, "Y": 6, "Sc": 0, "Ta": 0, "Ti": 0, "nitrogen": 9}, "nominal_atomic_percent": {"Si": 32.58, "Y": 2.08, "O": 59.46, "N": 5.88}, "method": "One small cell of this glass, which a learned potential quenched from the melt. r²SCAN in the DFT code relaxed the atoms without spin, in a cell whose volume the potential had set, and HSE06 was run on the result. A gap lies between a cell's highest filled and lowest empty levels at Γ, so tail and defect states count. The formation energy is from the elements' crystals and O₂ and N₂ molecules, with no correction. The quench is many orders of magnitude faster than any real melt's, and the glass has no hydrogen or pores, so a deposited film may be denser or lighter. This composition may crystallise, unmix or lose nitrogen when it is really melted.", "check_against_measurements": "None of these values has been checked against measurements.", "atoms_in_the_cell": {"N": 4, "O": 47, "Si": 25, "Y": 2}, "shows_crystalline_order": false, "formation_energy_ev_per_atom": -2.81, "r2scan_gap_ev": 5.118, "hse06_gap_ev": 6.149, "relaxation": {"converged": true, "steps": 7, "energy_change_ev": -0.095, "largest_force_left_ev_per_angstrom": 0.024}, "structure_from_the_learned_potential": {"cubic_cell_side_angstrom": 10.389, "positions_angstrom": {"N": [[6.836, 3.324, 10.122], [8.205, 5.701, 3.41], [6.875, 0.575, 9.538], [7.01, 6.168, 0.669]], "O": [[7.582, 10.002, 3.005], [1.812, 6.223, 10.071], [9.032, 4.804, 9.726], [1.385, 2.362, 2.928], [5.208, 9.335, 7.487], [6.818, 5.397, 8.38], [0.594, 8.244, 8.779], [5.792, 10.046, 4.971], [1.459, 0.28, 9.359], [1.82, 5.649, 6.9], [5.088, 4.065, 6.851], [6.971, 5.651, 5.793], [9.295, 10.157, 8.437], [10.281, 4.448, 2.592], [0.916, 10.151, 6.795], [1.602, 10.363, 4.242], [2.121, 0.359, 1.613], [1.352, 7.915, 5.488], [3.0, 4.3, 9.064], [7.134, 2.35, 7.369], [4.243, 3.268, 4.486], [5.868, 6.29, 3.337], [0.064, 5.742, 4.917], [3.032, 7.9, 8.207], [5.601, 1.443, 1.343], [8.076, 1.959, 1.838], [7.444, 8.06, 4.786], [3.363, 9.545, 5.821], [2.269, 4.207, 1.378], [2.664, 5.912, 4.327], [6.328, 3.965, 2.23], [4.566, 1.432, 6.475], [10.05, 0.467, 2.738], [9.021, 2.269, 8.941], [8.875, 10.042, 0.674], [2.428, 8.61, 0.273], [2.67, 3.155, 6.706], [0.274, 2.955, 0.442], [4.037, 0.231, 10.128], [7.707, 8.296, 9.506], [4.983, 6.71, 6.941], [0.597, 3.703, 8.234], [4.232, 5.533, 0.902], [5.242, 7.452, 9.394], [8.363, 0.15, 5.453], [9.189, 3.423, 4.862], [5.948, 9.068, 0.848]], "Si": [[2.517, 10.219, 0.154], [9.957, 3.491, 9.472], [7.39, 4.951, 9.819], [1.791, 9.454, 5.569], [4.173, 2.962, 6.05], [6.694, 2.648, 1.31], [1.979, 7.677, 9.418], [6.944, 5.515, 2.26], [5.579, 0.196, 0.262], [4.759, 10.252, 6.19], [2.054, 4.254, 7.712], [9.526, 4.752, 4.018], [7.329, 9.689, 4.591], [4.632, 7.893, 7.982], [1.529, 6.282, 5.387], [0.898, 3.466, 1.851], [0.495, 9.809, 8.337], [1.221, 0.745, 2.897], [6.46, 7.719, 0.009], [7.326, 2.142, 8.931], [8.604, 0.425, 2.074], [2.928, 5.093, 0.111], [8.19, 9.838, 9.606], [5.948, 5.398, 7.019], [7.14, 6.531, 4.469]], "Y": [[3.957, 4.842, 3.07], [8.956, 1.92, 6.367]]}}, "structure_relaxed_by_dft": {"cubic_cell_side_angstrom": 10.389, "positions_angstrom": {"N": [[6.839, 3.316, 10.08], [8.205, 5.717, 3.402], [6.886, 0.576, 9.535], [7.012, 6.164, 0.638]], "O": [[7.572, 10.011, 3.007], [1.812, 6.187, 10.079], [9.018, 4.807, 9.704], [1.335, 2.362, 2.919], [5.2, 9.351, 7.483], [6.815, 5.398, 8.347], [0.604, 8.221, 8.818], [5.818, 10.107, 4.986], [1.47, 0.238, 9.428], [1.818, 5.67, 6.92], [5.047, 4.064, 6.868], [6.898, 5.617, 5.742], [9.328, 10.155, 8.457], [10.335, 4.512, 2.598], [0.974, 10.143, 6.862], [1.564, 0.036, 4.313], [2.146, 0.316, 1.674], [1.343, 7.929, 5.498], [3.027, 4.302, 9.054], [7.116, 2.301, 7.328], [4.227, 3.27, 4.485], [5.869, 6.298, 3.281], [0.029, 5.759, 4.964], [3.033, 7.908, 8.241], [5.619, 1.449, 1.341], [8.106, 1.943, 1.795], [7.398, 8.063, 4.78], [3.384, 9.523, 5.785], [2.283, 4.18, 1.38], [2.613, 5.889, 4.345], [6.402, 3.959, 2.204], [4.513, 1.437, 6.485], [10.048, 0.429, 2.752], [9.014, 2.288, 8.887], [8.881, 10.022, 0.676], [2.445, 8.564, 0.317], [2.631, 3.179, 6.679], [0.233, 2.985, 0.445], [4.047, 0.189, 10.165], [7.733, 8.3, 9.486], [4.959, 6.716, 6.95], [0.597, 3.729, 8.243], [4.232, 5.514, 0.899], [5.256, 7.476, 9.391], [8.403, 0.12, 5.447], [9.185, 3.442, 4.811], [5.995, 9.072, 0.848]], "Si": [[2.532, 10.169, 0.21], [9.945, 3.496, 9.457], [7.382, 4.953, 9.785], [1.798, 9.464, 5.6], [4.14, 2.969, 6.047], [6.729, 2.644, 1.276], [1.984, 7.65, 9.453], [6.957, 5.521, 2.237], [5.596, 0.191, 0.275], [4.757, 10.265, 6.186], [2.057, 4.27, 7.719], [9.541, 4.787, 4.003], [7.336, 9.696, 4.592], [4.625, 7.911, 7.98], [1.497, 6.296, 5.413], [0.887, 3.483, 1.841], [0.522, 9.782, 8.384], [1.211, 0.746, 2.92], [6.487, 7.73, 10.379], [7.324, 2.135, 8.893], [8.616, 0.411, 2.069], [2.942, 5.071, 0.113], [8.21, 9.842, 9.605], [5.908, 5.4, 7.003], [7.117, 6.531, 4.444]], "Y": [[3.924, 4.869, 3.091], [8.951, 1.945, 6.3]]}}, "run_times": ["a learned potential's quench at 7 K/ps in LAMMPS, 4 melts to a run, 4 runs (401 atoms): 2,824 to 4,465 s each on 4 vCPUs (AMD EPYC, Intel Xeon).", "a learned potential's quench of 6 small cells in LAMMPS (81 atoms): 265 s on 4 vCPUs (AMD EPYC).", "r²SCAN relaxation, 6 runs (78 to 81 atoms): 20 to 216 s each on 16 vCPUs (AMD EPYC, Intel Xeon).", "r²SCAN single point, 6 runs (78 to 81 atoms): 8 to 12 s each on 16 vCPUs (Intel Xeon).", "HSE06 single point, 6 runs (78 to 81 atoms): 22 to 42 s each on 16 vCPUs (AMD EPYC, Intel Xeon)."]}